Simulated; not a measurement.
{"series": "Ordered monolayers: R = undec-10-enyl; R–COOH → RCOO* + ½ H₂", "what_changes": "the face", "about": "These values are gathered from the members' own records, and the series may have further members that aren't given here. A pair of members is compared in the methods that have both. The methods disagree on it if two put it in opposite orders, each by more than any stated margin, and it's otherwise too close to tell if one is within that margin. Signs are counted likewise. A percentage is null where the mean size is within the margin. Agreement between methods doesn't show that they're right.", "quantities": [{"quantity": "the energy of the equation, per molecule, in eV"}, {"quantity": "the change of work function, in eV", "methods_and_checks": ["Plane-wave PAW DFT in VASP 6.6.1, at 0 K with no vibrations. rev-vdW-DF2 relaxed the structures, and r²SCAN+rVV10, optB88-vdW and BEEF-vdW are single points on those. Each member's value is that of its density nearest to close packing, of up to three, leaving out any so crowded that a sparser layer is over 0.1 eV lower per molecule and lower even per area, and if possible any with an unbound molecule. Its note gives that density, which also moves its values. These calculations missed our marks against measured monolayers, as their changes of work function are off by 69 to 87%, mostly too negative, and their energies are unchecked. A second, harder search of 55 random layers found a packing over 0.1 eV lower for 3 of them, by up to 0.3 eV (16%). It moved their changes of work function, which depend strongly on the packing, by about 0.14 eV (12%) on average, and by up to 1.6 eV."], "members": [{"member": "bare Ag(111)", "note": "At 4.63 molecules per nm².", "rev-vdW-DF2": -0.15, "r²SCAN+rVV10": -0.05, "optB88-vdW": -0.14, "BEEF-vdW": 0.09}, {"member": "bare Al(111)", "note": "At 4.84 molecules per nm². This slab is thin: in single points with six more planes, three layers bound 0.05 to 0.14 eV (3 to 4%) more weakly, and their changes of work function were up to 0.1 eV (8%) more negative.", "rev-vdW-DF2": -1.38, "r²SCAN+rVV10": -1.53, "optB88-vdW": -1.33, "BEEF-vdW": -1.3}, {"member": "bare Au(111)", "note": "At 4.58 molecules per nm².", "rev-vdW-DF2": -0.61, "r²SCAN+rVV10": -0.46, "optB88-vdW": -0.56, "BEEF-vdW": -0.34}, {"member": "bare Co(0001)", "note": "At 4.76 molecules per nm².", "rev-vdW-DF2": -1.25, "r²SCAN+rVV10": -1.27, "optB88-vdW": -1.18, "BEEF-vdW": -1.03}, {"member": "bare Cu(100)", "note": "At 4.51 molecules per nm².", "rev-vdW-DF2": -0.41, "r²SCAN+rVV10": -0.43, "optB88-vdW": -0.38, "BEEF-vdW": -0.23}, {"member": "bare Cu(111)", "note": "At 4.55 molecules per nm².", "rev-vdW-DF2": -0.72, "r²SCAN+rVV10": -0.76, "optB88-vdW": -0.64, "BEEF-vdW": -0.53}, {"member": "bare Ir(111)", "note": "At 4.49 molecules per nm². ", "rev-vdW-DF2": -1.84, "r²SCAN+rVV10": -1.82, "optB88-vdW": -1.78, "BEEF-vdW": -1.66}, {"member": "bare Mo(110)", "note": "At 4.77 molecules per nm². A carboxylate has bent over, and binds through its carbon too, with two single C–O bonds. Its dipole is unlike the upright form's.", "rev-vdW-DF2": -0.54, "r²SCAN+rVV10": -0.56, "optB88-vdW": -0.47, "BEEF-vdW": -0.35}, {"member": "bare Ni(111)", "note": "At 4.81 molecules per nm².", "rev-vdW-DF2": -1.17, "r²SCAN+rVV10": -1.02, "optB88-vdW": -1.12, "BEEF-vdW": -0.96}, {"member": "bare NiAl(110)", "note": "At 4.33 molecules per nm².", "rev-vdW-DF2": -1.48, "r²SCAN+rVV10": -1.63, "optB88-vdW": -1.46, "BEEF-vdW": -1.4}, {"member": "bare Pt(111)", "note": "At 5.00 molecules per nm².", "rev-vdW-DF2": -1.81, "r²SCAN+rVV10": -1.78, "optB88-vdW": -1.74, "BEEF-vdW": -1.59}, {"member": "bare Rh(111)", "note": "At 4.60 molecules per nm².", "rev-vdW-DF2": -1.31, "r²SCAN+rVV10": -1.23, "optB88-vdW": -1.27, "BEEF-vdW": -1.09}, {"member": "bare Ru(0001)", "note": "At 4.54 molecules per nm².", "rev-vdW-DF2": -1.44, "r²SCAN+rVV10": -1.44, "optB88-vdW": -1.39, "BEEF-vdW": -1.25}, {"member": "bare RuAl(110)", "note": "At 5.32 molecules per nm².", "rev-vdW-DF2": -1.2, "r²SCAN+rVV10": -1.23, "optB88-vdW": -1.15, "BEEF-vdW": -1.06}, {"member": "bare Ta(110)", "note": "At 4.35 molecules per nm². A carboxylate has bent over, and binds through its carbon too, with two single C–O bonds. Its dipole is unlike the upright form's.", "rev-vdW-DF2": -1.26, "r²SCAN+rVV10": -1.43, "optB88-vdW": -1.19, "BEEF-vdW": -1.17}, {"member": "bare TiN(100)", "note": "At 4.48 molecules per nm².", "rev-vdW-DF2": 0.44, "r²SCAN+rVV10": 0.56, "optB88-vdW": 0.48, "BEEF-vdW": 0.58}, {"member": "bare W(110)", "note": "At 4.72 molecules per nm². A carboxylate has bent over, and binds through its carbon too, with two single C–O bonds. Its dipole is unlike the upright form's.", "rev-vdW-DF2": -0.81, "r²SCAN+rVV10": -0.92, "optB88-vdW": -0.73, "BEEF-vdW": -0.69}], "agreement": {"margin": 0.3, "all methods": {"on_each_member's_sign": {"agree": 15, "disagree": 0, "too_close_to_tell": 2}, "on_each_pair's_order": {"agree": 92, "disagree": 0, "too_close_to_tell": 44}}, "r²SCAN+rVV10 against rev-vdW-DF2": {"on_each_member's_sign": {"agree": 16, "disagree": 0, "too_close_to_tell": 1}, "on_each_pair's_order": {"agree": 93, "disagree": 0, "too_close_to_tell": 43}, "mean_difference": -0.00353, "mean_absolute_difference_as_percent_of_the_mean_size": 7.6, "mean_absolute_difference_in_changes_between_members_as_percent_of_their_mean_size": 17.4}, "optB88-vdW against rev-vdW-DF2": {"on_each_member's_sign": {"agree": 16, "disagree": 0, "too_close_to_tell": 1}, "on_each_pair's_order": {"agree": 97, "disagree": 0, "too_close_to_tell": 39}, "mean_difference": 0.0524, "mean_absolute_difference_as_percent_of_the_mean_size": 5.0, "mean_absolute_difference_in_changes_between_members_as_percent_of_their_mean_size": 3.4}, "BEEF-vdW against rev-vdW-DF2": {"on_each_member's_sign": {"agree": 15, "disagree": 0, "too_close_to_tell": 2}, "on_each_pair's_order": {"agree": 94, "disagree": 0, "too_close_to_tell": 42}, "mean_difference": 0.174, "mean_absolute_difference_as_percent_of_the_mean_size": 16.6, "mean_absolute_difference_in_changes_between_members_as_percent_of_their_mean_size": 9.6}}}]}